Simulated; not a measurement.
{"series": "Wet etching by OH⁻, with 2 further water molecules: Si–OSiH₃, with OH or OSiH₃ on the centre", "what_changes": "the number of OSiH₃ groups on the centre", "about": "These values are gathered from the members' own records, and the series may have further members that aren't given here. A pair of members is compared in the methods that have both. The methods disagree on it if two put it in opposite orders, each by more than any stated margin, and it's otherwise too close to tell if one is within that margin. Signs are counted likewise. A percentage is null where the mean size is within the margin. Agreement between methods doesn't show that they're right.", "quantities": [{"quantity": "the free-energy barrier at 25 °C, in kJ/mol, as the largest rise from the separate reactants, their complex or an intermediate", "methods_and_checks": ["Each cluster is a free molecule, whose name gives the bond that breaks after a dash, or as atoms 1 and 2 of its SMILES, and one step's rate isn't a film's etch rate. The functionals' values are def2-TZVPD single points by PySCF 2.15.1, in SMD water unless another continuum is named, on B3LYP-D4's structures, which a learned potential proposed, and with B3LYP-D4's vibrations. Any CCSD(T) is Psi4 1.11's DLPNO, with MP2's correction to the basis limit and ωB97M-V's solvation. The separate reactants are the cluster alone, and the etchant with its waters, each at 1 mol/L but for water, which is pure. Every method's barrier is along the path whose top is the lowest found by ωB97M-V, though it may start from a minimum beside that path, and every method's highest free energy is on that same path, which needn't be the lowest by the other methods. These calculations missed their check against measurements. ωB97M-V's barriers are 13 kJ/mol (17%) off on average for molecules in water, and order 49 of 53 clearly different pairs rightly, but its differences are about as far off as the measured ones are large. Against films' etch rates it's 27 kJ/mol (30%) off for Si, Ge and their compounds, and 44 (54%) too low for metals' oxides. It orders only 24 of 35 clear pairs of films rightly, and wrongly makes nitride faster than silica in dilute HF, and Ge slower than Si in H₂O₂.", "Water's own path also runs in such a bath, so a barrier above water's doesn't mean that this etchant slows the step."], "members": [{"member": "Si(OH)₃–OSiH₃", "note": "Associative.", "ωB97M-V": 49.3, "PBE0-D3(BJ)": 56.4, "r²SCAN-D4": 49.7, "LC-ωPBE-D3(BJ)": 53.6, "CCSD(T)": 52.9, "ωB97M-V in C-PCM": 44.2}, {"member": "Si(OSiH₃)(OH)₂–OSiH₃", "note": "Associative.", "ωB97M-V": 53.5, "PBE0-D3(BJ)": 61.4, "r²SCAN-D4": 54.7, "LC-ωPBE-D3(BJ)": 57.6, "CCSD(T)": 58.1, "ωB97M-V in C-PCM": 50.1}], "agreement": {"margin": 4.0, "all methods": {"on_each_member's_sign": {"agree": 2, "disagree": 0}, "on_each_pair's_order": {"agree": 0, "disagree": 0, "too_close_to_tell": 1}}, "PBE0-D3(BJ) against ωB97M-V": {"on_each_member's_sign": {"agree": 2, "disagree": 0}, "on_each_pair's_order": {"agree": 1, "disagree": 0}, "mean_difference": 7.5, "mean_absolute_difference_as_percent_of_the_mean_size": 14.6, "mean_absolute_difference_in_changes_between_members_as_percent_of_their_mean_size": 19.0}, "r²SCAN-D4 against ωB97M-V": {"on_each_member's_sign": {"agree": 2, "disagree": 0}, "on_each_pair's_order": {"agree": 1, "disagree": 0}, "mean_difference": 0.8, "mean_absolute_difference_as_percent_of_the_mean_size": 1.6, "mean_absolute_difference_in_changes_between_members_as_percent_of_their_mean_size": 19.0}, "LC-ωPBE-D3(BJ) against ωB97M-V": {"on_each_member's_sign": {"agree": 2, "disagree": 0}, "on_each_pair's_order": {"agree": 0, "disagree": 0, "too_close_to_tell": 1}, "mean_difference": 4.2, "mean_absolute_difference_as_percent_of_the_mean_size": 8.2, "mean_absolute_difference_in_changes_between_members_as_percent_of_their_mean_size": 4.8}, "CCSD(T) against ωB97M-V": {"on_each_member's_sign": {"agree": 2, "disagree": 0}, "on_each_pair's_order": {"agree": 1, "disagree": 0}, "mean_difference": 4.1, "mean_absolute_difference_as_percent_of_the_mean_size": 8.0, "mean_absolute_difference_in_changes_between_members_as_percent_of_their_mean_size": 23.8}, "ωB97M-V in C-PCM against ωB97M-V": {"on_each_member's_sign": {"agree": 2, "disagree": 0}, "on_each_pair's_order": {"agree": 1, "disagree": 0}, "mean_difference": -4.25, "mean_absolute_difference_as_percent_of_the_mean_size": 8.3, "mean_absolute_difference_in_changes_between_members_as_percent_of_their_mean_size": 40.5}}}, {"quantity": "the path's highest free energy above the separate reactants at 25 °C, in kJ/mol", "methods_and_checks": ["Each cluster is a free molecule, whose name gives the bond that breaks after a dash, or as atoms 1 and 2 of its SMILES, and one step's rate isn't a film's etch rate. The functionals' values are def2-TZVPD single points by PySCF 2.15.1, in SMD water unless another continuum is named, on B3LYP-D4's structures, which a learned potential proposed, and with B3LYP-D4's vibrations. Any CCSD(T) is Psi4 1.11's DLPNO, with MP2's correction to the basis limit and ωB97M-V's solvation. The separate reactants are the cluster alone, and the etchant with its waters, each at 1 mol/L but for water, which is pure. Every method's barrier is along the path whose top is the lowest found by ωB97M-V, though it may start from a minimum beside that path, and every method's highest free energy is on that same path, which needn't be the lowest by the other methods. These calculations missed their check against measurements. ωB97M-V's barriers are 13 kJ/mol (17%) off on average for molecules in water, and order 49 of 53 clearly different pairs rightly, but its differences are about as far off as the measured ones are large. Against films' etch rates it's 27 kJ/mol (30%) off for Si, Ge and their compounds, and 44 (54%) too low for metals' oxides. It orders only 24 of 35 clear pairs of films rightly, and wrongly makes nitride faster than silica in dilute HF, and Ge slower than Si in H₂O₂.", "Water's own path also runs in such a bath, so a barrier above water's doesn't mean that this etchant slows the step."], "members": [{"member": "Si(OH)₃–OSiH₃", "ωB97M-V": 23.9, "PBE0-D3(BJ)": 28.9, "r²SCAN-D4": 21.1, "LC-ωPBE-D3(BJ)": 31.2, "CCSD(T)": 27.7, "ωB97M-V in C-PCM": 14.4}, {"member": "Si(OSiH₃)(OH)₂–OSiH₃", "ωB97M-V": 26.6, "PBE0-D3(BJ)": 32.6, "r²SCAN-D4": 23.8, "LC-ωPBE-D3(BJ)": 34.3, "CCSD(T)": 32.1, "ωB97M-V in C-PCM": 18.1}], "agreement": {"margin": 4.0, "all methods": {"on_each_member's_sign": {"agree": 2, "disagree": 0}, "on_each_pair's_order": {"agree": 0, "disagree": 0, "too_close_to_tell": 1}}, "PBE0-D3(BJ) against ωB97M-V": {"on_each_member's_sign": {"agree": 2, "disagree": 0}, "on_each_pair's_order": {"agree": 0, "disagree": 0, "too_close_to_tell": 1}, "mean_difference": 5.5, "mean_absolute_difference_as_percent_of_the_mean_size": 21.8, "mean_absolute_difference_in_changes_between_members_as_percent_of_their_mean_size": null}, "r²SCAN-D4 against ωB97M-V": {"on_each_member's_sign": {"agree": 2, "disagree": 0}, "on_each_pair's_order": {"agree": 0, "disagree": 0, "too_close_to_tell": 1}, "mean_difference": -2.8, "mean_absolute_difference_as_percent_of_the_mean_size": 11.1, "mean_absolute_difference_in_changes_between_members_as_percent_of_their_mean_size": null}, "LC-ωPBE-D3(BJ) against ωB97M-V": {"on_each_member's_sign": {"agree": 2, "disagree": 0}, "on_each_pair's_order": {"agree": 0, "disagree": 0, "too_close_to_tell": 1}, "mean_difference": 7.5, "mean_absolute_difference_as_percent_of_the_mean_size": 29.7, "mean_absolute_difference_in_changes_between_members_as_percent_of_their_mean_size": null}, "CCSD(T) against ωB97M-V": {"on_each_member's_sign": {"agree": 2, "disagree": 0}, "on_each_pair's_order": {"agree": 0, "disagree": 0, "too_close_to_tell": 1}, "mean_difference": 4.65, "mean_absolute_difference_as_percent_of_the_mean_size": 18.4, "mean_absolute_difference_in_changes_between_members_as_percent_of_their_mean_size": null}, "ωB97M-V in C-PCM against ωB97M-V": {"on_each_member's_sign": {"agree": 2, "disagree": 0}, "on_each_pair's_order": {"agree": 0, "disagree": 0, "too_close_to_tell": 1}, "mean_difference": -9.0, "mean_absolute_difference_as_percent_of_the_mean_size": 35.6, "mean_absolute_difference_in_changes_between_members_as_percent_of_their_mean_size": null}}}]}